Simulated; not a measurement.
{"formula": "Gd2Ir2Be", "space_group": "Immm", "property": "plasma frequency and Fermi velocity", "method": {"name": "r²SCAN", "program": "The DFT code and BoltzTraP2 26.3.1", "known_error": "In our tests on 28 metals, its plasma frequencies missed the measured ones by 13% in the median and were mostly too high, most of all in the magnets Fe and FeSn, at 1.7 and 2.6 times the measured."}, "notes": ["BoltzTraP2 interpolated the bands from 911 irreducible k-points. The sums over the Fermi surface are at 300 K, without spin–orbit coupling. The plasma frequency is Drude's, unscreened. All electrons are taken to have one mean free path λ, which isn't calculated. Correlations that make electrons heavier are left out.", "These are the figures of the magnetic order that is given, and can change much with that order.", "The remaining notes are on the crystal's structure and ground state.", "r²SCAN can choose the wrong magnetic order in a metal."], "structure": {"cell": {"a": 3.784, "b": 5.803, "c": 8.691}, "sites": [["Gd", "4i", 0, 0, 0.3048], ["Ir", "4g", 0, 0.2436, 0], ["Be", "2b", 0, 0.5, 0.5]], "relaxed_in": "r²SCAN", "starting_structure": "a guess, made by putting other elements into another crystal's structure, and relaxing or resizing it with learned potentials"}, "values": {"plasma_frequency_eV": 4.18, "rms_fermi_velocity_1e5_m_per_s": 5.4, "resistivity_times_mean_free_path_1e-16_ohm_m2": 16.3, "lowest_plasma_frequency_eV": 3.19, "highest_plasma_frequency_eV": 5.57, "resistivity_times_mean_free_path_along_best_axis_1e-16_ohm_m2": 9.7, "resistivity_times_mean_free_path_along_worst_axis_1e-16_ohm_m2": 24.8, "spin_polarisation_of_current_percent": -28}, "ground_state": {"method": "r²SCAN", "program": "dft", "energy_above_hull_meV_per_atom": 0, "magnetic_order": "ferromagnetic"}, "notes_on_the_results": {"notes": ["The plasma frequency is 5.57 eV along a, 3.33 along b and 3.19 along c, with a root mean square of 4.18.", "The resistivity times λ is 9.70 × 10⁻¹⁶ Ω m² along a, 24.4 along b and 24.8 along c, with a harmonic mean of 16.3.", "The mean plasma frequency is 2.51 eV for the majority spin and 3.34 eV for the minority spin, which add in squares. In these sums the two spins have 0.20 and 0.24 states per eV and atom, with root-mean-square velocities of 4.82 and 5.84 × 10⁵ m/s. With one relaxation time, the current's spin polarisation is 28%, in favour of the minority spin."]}, "run_times": {"this_property": ["r²SCAN single point with band energies, 6 runs (5 atoms, 1,152 k-points, spin-polarised): from 9 s (bands at 136 k-points) to 16 s (bands at 320 k-points) on 16 vCPUs (AMD EPYC), summing to 71 s.", "BoltzTraP2, band interpolation and Boltzmann transport, 3 runs (5 atoms, 8 bands): from 8 s (136 irreducible k-points) to 18 s (911 irreducible k-points) on 4 vCPUs (AMD EPYC), summing to 36 s.", "Together these used 21 vCPU-minutes."]}}